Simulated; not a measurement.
{"material": "R-3m NaLuS₂(10-11) on C2/c SrSiO₃(11-1)", "family": "junctions of semiconductors and insulators", "design": {"substrate": "SrSiO3", "film": "NaLuS2", "fit": 1}, "method": "One abrupt interface between two stoichiometric slabs in vacuum, at 0 K, with the film strained to the substrate. Indices are on the axes of each space group's standard setting. Each crystal was relaxed beforehand in r²SCAN+rVV10 in VASP. The learned potential PET-MAD ranked its faces and endings, and with D3 chose the arrangement, and but for magnetic metals and some other magnets set the film's thinning and inner displacements and each slab's far face, which DFT holds as they are. r²SCAN+rVV10 in our DFT code (PAW, 480 eV, dipole correction) relaxed up to 6 Å on each side of the interface, and the same atoms of each slab alone, for up to three pairs of endings. The values are those of the pair with the highest work of separation less the cost of its two cuts, which is the potential's less what the bare slabs gain in DFT. Band edges are those of the unstrained bulk crystals in HSE06, plus any spin–orbit shift from r²SCAN in VASP, lined up by the atoms' potentials in each slab's middle, and followed to the interface along any field there.", "check_against_measurements": {"summary": "The valence offsets were compared with published measurements on 103 pairs, whatever face was measured, and the conduction offsets on 40, many of them derived from measured gaps. They were 0.91 and 0.93 eV off (root mean square). Half of the valence offsets were within 0.38 eV, but 19 missed by over 1 eV, and the worst by 3.9 eV. Sorted afterwards, those with a face that is said to be made neutral by a partly filled plane, or with a warning of a field, did no better than predicting no change, and those with a gap of over 6 eV were about 1.2 eV off. The work and the dipole are unchecked. About a fifth of the library was added after this comparison: most of its magnets, ordered alloys and semimetals, every crystal of over 24 atoms, and those with Pr, Nd or a noble gas.", "properties": {"valence offset": {"bar": "missed, with a mean error in a change of 0.92 eV, against a bar of 0.35 and 1.76 for predicting no change", "least_change_taken_as_resolved": "0.95 eV"}, "conduction offset": {"bar": "missed, with a mean error in a change of 0.70 eV, against a bar of 0.35 and 1.42 for predicting no change", "least_change_taken_as_resolved": "0.95 eV"}}}, "known_limit": "Where our DFT code holds a lanthanide's 4f shell in the core, it uses pslibrary's PAW files with an added f projector. That projector was set by agreement with VASP, so a repeat in VASP isn't wholly independent.", "warnings": ["The 4f electrons of Lu are held in the core, as for a trivalent atom, by pslibrary's PAW files with an added f projector that was set by agreement with VASP.", "Only those faces of SrSiO₃ that have small cells were tried, so it may have one of lower energy.", "Nothing tests how far the two crystals would react in time, or whether this interface could be grown. Other faces, endings or oxygen contents can give very different values."], "caution": "Some of these results are doubtful; see the notes after them.", "substrate": {"formula": "SrSiO3", "space_group": "C2/c", "lattice_lengths_A": [12.29, 7.119, 10.878], "face": "(11-1)", "cells_in_the_ending": 1, "outer_planes_before_relaxing": "O, SiO₂ at 1.2 Å, Sr₂ at 1.6 Å, O₂ at 2.0 Å (the cut goes through a plane of SrSiO₃, and leaves it partly filled, with SrSiO₂)", "on_the_relaxed_bare_face": "each element's outermost atom lies at a depth of 0.0 Å for O, 0.9 Å for Si and 1.5 Å for Sr", "hse06_gap_eV": 6.46, "r2scan_rvv10_gap_without_spin_orbit_coupling_eV": 5.24, "spin_orbit_coupling_included": true, "bare_ionisation_energy_eV": 8.0, "bare_electron_affinity_eV": 1.54}, "film": {"formula": "NaLuS2", "space_group": "R-3m", "lattice_lengths_A": [3.865, 3.865, 19.616], "face": "(10-11)", "cells_in_the_ending": 2, "outer_planes_before_relaxing": "Na, S₂ at 0.8 Å, Lu₂ at 1.6 Å, S₂ at 2.5 Å", "on_the_relaxed_bare_face": "each element's outermost atom lies at a depth of 0.0 Å for Na, 0.5 Å for S and 1.6 Å for Lu", "note": "The lattice lengths are the unstrained crystal's, and the bare levels the strained film's.", "hse06_gap_eV": 3.25, "r2scan_rvv10_gap_without_spin_orbit_coupling_eV": 2.73, "spin_orbit_coupling_included": true, "bare_ionisation_energy_eV": 5.65, "bare_electron_affinity_eV": 2.4}, "fit": "6 cells of NaLuS₂(10-11) on 2 of SrSiO₃(11-1), with [01-1-1] along [1-10], in 155.4 Å² and 384 atoms; the film is strained by +2.9% and −1.8% in the plane and −0.2% along its normal", "values": {"valence_offset_eV": 2.48, "conduction_offset_eV": -0.73, "work_of_separation_J_per_m2": 0.71, "shortest_distance_across_A": 2.11, "interface_dipole_eV": 0.13, "alignment": "straddling (type I), with the lower conduction edge in NaLuS₂ and the higher valence edge in NaLuS₂"}, "standard_errors": {}, "definitions": {"valence_offset_eV": "The film's valence edge less the substrate's.", "conduction_offset_eV": "The film's conduction edge less the substrate's.", "work_of_separation_J_per_m2": "The energy to part the interface into two relaxed slabs, with the film still strained.", "shortest_distance_across_A": "The shortest distance between an atom of the substrate and one of the film.", "interface_dipole_eV": "How far joining raises the film's levels against the substrate's, from where a common vacuum level puts them."}, "search": ["the learned potential PET-MAD, with D3's dispersion, relaxed 32 placings, and has a work of separation of 0.77 J/m² for this one", "SrSiO₃ ends, before relaxing and in one cell of its face, in O, SiO₂ at 1.2 Å, Sr₂ at 1.6 Å, O₂ at 2.0 Å (the cut goes through a plane of SrSiO₃, and leaves it partly filled, with SrSiO₂)", "NaLuS₂(10-11) is made neutral by a partly filled outer plane, and ends, before relaxing and in 2 cells of its face, in Na, S₂ at 0.8 Å, Lu₂ at 1.6 Å, S₂ at 2.5 Å"], "other_endings": [], "bonding": "shortest distance across 2.11 Å (Lu–O, the film's atom first); contacts within 1.17 times their covalent radii and 0.7 Å of both atoms' shortest: Lu–O 1.9 per nm² at 2.11–2.29 Å, Na–O 3.2 per nm² at 2.22–2.67 Å, S–Si 0.6 per nm² at 2.49 Å, Na–Si 0.6 per nm² at 2.74 Å, S–Sr 2.6 per nm² at 2.86–3.16 Å, Lu–Sr 0.6 per nm² at 3.97 Å", "structure": {"cell_A": [[7.102, 0.0, 0.0], [-0.164, 21.884, 0.0], [0.0, 0.0, 57.6]], "symbols": "O O Si O Sr Sr O O O Si O Si O O Sr Sr O O Si O Si O O O Sr Sr O O Si O O Si O O Sr Sr O O O Si O Si O O Sr Sr O O Si O Si O O O Sr Sr O O Si O O Si O O Sr Sr O O O Si O Si O O Sr Sr O O Si O Si O O O Sr Sr O O Si O O Si O O Sr Sr O O O Si O Si O O Sr Sr O O Si O Si O O O Sr Sr O Si O O O O Si O Sr Sr O O O Si O Si O O Sr Sr O O Si O Si O O O Sr Sr O O Si O O Si O O Sr Sr O O O Si O Si O O Sr Sr O O Si O Si O O O Sr Sr O O Si O O Si O O Sr Sr O O O Si O Si O O Sr Sr O O Si O Si O O O Sr Sr O O Si O O Si O O Sr Sr O O O Si O Si O O Sr Sr O O Si O Si O O O Sr Sr O Si O O Na S S Lu Lu S S Na Na S S Lu Lu S S Na Na S S Lu Lu S S Na Na S S Lu Lu S S Na Na S S Lu Lu S S Na Na S S Lu Lu S S Na Na S S Lu Lu S S Na Na S S Lu Lu S S Na Na S S Lu Lu S S Na Na S S Lu Lu S S Na Na S S Lu Lu S S Na Na S S Lu Lu S S Na Na S S Lu Lu S S Na Na S S Lu Lu S S Na Na S S Lu Lu S S Na Na S S Lu Lu S S Na Na S S Lu Lu S S Na Na S S Lu Lu S S Na", "substrate_atoms": 240, "positions_from_the_learned_potential_A": [[2.87, 5.19, 6.99], [3.14, 7.92, 7.89], [3.39, 6.34, 7.92], [5.06, 6.26, 8.16], [5.39, 8.81, 8.52], [1.75, 3.68, 8.47], [0.52, 9.97, 8.76], [6.81, 4.49, 9.13], [2.73, 5.9, 9.44], [6.01, 5.82, 9.42], [0.78, 1.71, 9.66], [0.36, 0.18, 9.81], [6.7, 7.19, 9.92], [5.79, 0.22, 10.04], [1.84, 8.24, 10.11], [5.51, 2.8, 10.44], [5.0, 5.37, 10.68], [4.09, 9.21, 10.7], [3.35, 5.26, 10.83], [3.05, 3.68, 10.76], [4.75, 10.55, 11.28], [0.93, 10.63, 11.27], [4.06, 0.87, 11.84], [2.96, 6.24, 12.01], [1.94, 1.97, 12.19], [5.39, 7.4, 12.32], [5.78, 10.07, 12.5], [6.55, 2.96, 12.54], [0.34, 10.01, 12.71], [0.72, 8.47, 12.78], [6.49, 5.61, 13.57], [6.87, 4.06, 13.64], [0.76, 0.15, 13.85], [1.43, 4.02, 13.86], [1.82, 6.66, 14.07], [5.35, 1.15, 14.17], [4.26, 7.72, 14.46], [3.2, 2.25, 14.58], [6.24, 3.5, 15.08], [2.45, 3.55, 15.1], [4.22, 10.34, 15.51], [3.87, 8.79, 15.57], [3.14, 4.88, 15.64], [2.21, 8.69, 15.76], [5.37, 5.86, 16.04], [1.86, 0.39, 16.04], [1.43, 3.02, 16.32], [0.5, 6.83, 16.43], [6.87, 2.93, 16.51], [6.52, 1.38, 16.57], [1.19, 8.16, 16.98], [4.51, 8.21, 17.0], [0.44, 9.46, 17.5], [6.48, 4.0, 17.62], [5.39, 10.57, 17.91], [1.82, 5.06, 18.01], [2.21, 7.7, 18.22], [2.97, 0.62, 18.23], [3.87, 7.65, 18.44], [4.25, 6.1, 18.51], [2.92, 3.27, 19.27], [3.31, 1.72, 19.34], [4.21, 8.75, 19.54], [4.96, 1.67, 19.56], [5.35, 4.31, 19.76], [1.7, 9.75, 19.86], [0.69, 5.37, 20.15], [6.65, 10.85, 20.27], [2.67, 1.16, 20.77], [5.98, 1.21, 20.8], [0.65, 8.0, 21.21], [0.3, 6.44, 21.27], [6.67, 2.54, 21.34], [5.75, 6.35, 21.46], [1.8, 3.51, 21.74], [5.31, 8.99, 21.74], [4.96, 0.68, 22.01], [4.03, 4.49, 22.13], [3.3, 0.58, 22.21], [2.87, 9.97, 22.27], [4.73, 5.82, 22.67], [0.94, 5.87, 22.7], [3.97, 7.12, 23.2], [2.92, 1.66, 23.32], [1.82, 8.22, 23.61], [5.35, 2.71, 23.71], [5.74, 5.35, 23.91], [6.42, 9.22, 23.93], [0.3, 5.31, 24.13], [0.68, 3.76, 24.21], [6.41, 0.87, 25.1], [6.74, 10.31, 25.03], [0.63, 6.4, 25.25], [1.29, 10.21, 25.27], [1.8, 1.99, 25.46], [5.21, 7.39, 25.56], [4.24, 3.07, 25.83], [3.07, 8.47, 26.02], [6.08, 9.7, 26.44], [2.29, 9.77, 26.52], [4.22, 5.6, 27.11], [3.87, 4.03, 27.04], [3.08, 0.2, 27.13], [2.21, 4.0, 27.16], [5.41, 1.11, 27.52], [1.72, 6.63, 27.31], [1.31, 9.22, 27.75], [0.47, 2.31, 28.07], [6.73, 9.21, 27.89], [6.4, 7.65, 27.99], [1.29, 3.62, 28.5], [4.49, 3.29, 28.39], [0.67, 5.01, 28.99], [6.39, 10.37, 28.9], [5.51, 5.81, 29.25], [1.81, 0.55, 29.34], [2.37, 3.16, 29.66], [4.0, 2.92, 30.01], [4.19, 1.34, 30.27], [5.06, 3.92, 30.71], [2.78, 16.13, 6.99], [3.06, 18.86, 7.89], [3.31, 17.28, 7.92], [4.98, 17.2, 8.16], [5.31, 19.75, 8.52], [1.67, 14.62, 8.47], [0.43, 20.91, 8.76], [6.73, 15.43, 9.13], [2.64, 16.84, 9.44], [5.93, 16.77, 9.42], [0.7, 12.65, 9.66], [0.28, 11.12, 9.81], [6.62, 18.13, 9.92], [5.7, 11.16, 10.04], [1.76, 19.19, 10.11], [5.43, 13.74, 10.44], [4.92, 16.31, 10.68], [4.01, 20.16, 10.7], [3.27, 16.2, 10.83], [2.97, 14.62, 10.76], [4.67, 21.49, 11.28], [0.85, 21.57, 11.27], [3.98, 11.82, 11.84], [2.88, 17.18, 12.01], [1.86, 12.92, 12.19], [5.31, 18.34, 12.32], [5.7, 21.01, 12.5], [6.47, 13.9, 12.54], [0.26, 20.95, 12.71], [0.64, 19.41, 12.78], [6.41, 16.55, 13.57], [6.79, 15.01, 13.64], [0.67, 11.09, 13.85], [1.35, 14.96, 13.86], [1.74, 17.6, 14.07], [5.27, 12.09, 14.17], [4.17, 18.66, 14.46], [3.12, 13.19, 14.58], [6.15, 14.44, 15.08], [2.36, 14.49, 15.1], [4.13, 21.28, 15.51], [3.79, 19.73, 15.57], [3.06, 15.82, 15.64], [2.13, 19.63, 15.76], [5.29, 16.8, 16.04], [1.78, 11.33, 16.04], [1.34, 13.97, 16.32], [0.42, 17.78, 16.43], [6.79, 13.87, 16.51], [6.44, 12.32, 16.57], [1.11, 19.11, 16.98], [4.42, 19.16, 17.0], [0.35, 20.41, 17.5], [6.4, 14.94, 17.62], [5.31, 21.51, 17.91], [1.74, 16.0, 18.01], [2.13, 18.64, 18.22], [2.88, 11.57, 18.23], [3.79, 18.59, 18.44], [4.17, 17.05, 18.51], [2.84, 14.21, 19.27], [3.22, 12.66, 19.34], [4.12, 19.69, 19.54], [4.88, 12.62, 19.56], [5.27, 15.26, 19.76], [1.62, 20.69, 19.86], [0.61, 16.31, 20.15], [6.57, 21.79, 20.27], [2.58, 12.1, 20.77], [5.9, 12.15, 20.8], [0.57, 18.94, 21.21], [0.22, 17.39, 21.27], [6.59, 13.48, 21.34], [5.67, 17.29, 21.46], [1.72, 14.46, 21.74], [5.23, 19.93, 21.74], [4.88, 11.62, 22.01], [3.95, 15.43, 22.13], [3.22, 11.53, 22.21], [2.79, 20.92, 22.27], [4.65, 16.76, 22.67], [0.86, 16.81, 22.7], [3.89, 18.06, 23.2], [2.83, 12.6, 23.32], [1.74, 19.17, 23.61], [5.27, 13.66, 23.71], [5.66, 16.3, 23.91], [6.34, 20.16, 23.93], [0.22, 16.25, 24.13], [0.6, 14.7, 24.21], [6.37, 11.85, 24.94], [6.66, 21.21, 25.1], [0.53, 17.38, 25.22], [1.22, 21.23, 25.32], [1.68, 12.87, 25.39], [5.12, 18.31, 25.56], [4.25, 13.99, 25.98], [3.03, 19.5, 25.97], [6.08, 20.56, 26.54], [2.25, 20.75, 26.54], [3.86, 16.7, 26.72], [3.69, 15.15, 26.93], [2.93, 11.12, 27.07], [2.03, 14.91, 26.94], [5.11, 12.11, 27.55], [1.56, 17.55, 27.35], [1.28, 20.14, 27.77], [0.29, 13.04, 27.62], [6.72, 20.1, 28.03], [6.32, 18.6, 28.36], [0.85, 14.49, 28.02], [4.15, 14.86, 28.52], [-0.07, 15.76, 28.15], [6.44, 21.29, 29.06], [5.73, 16.44, 29.93], [1.4, 11.54, 29.25], [1.68, 14.24, 29.41], [3.28, 14.12, 29.71], [3.63, 12.56, 29.67], [3.54, 14.93, 31.07], [4.76, 4.4, 50.61], [3.63, 6.76, 50.11], [2.42, 3.17, 50.15], [0.59, 1.7, 49.12], [1.68, 5.41, 49.1], [6.48, 4.06, 48.46], [0.59, 7.74, 48.42], [5.16, 6.45, 47.7], [3.95, 2.73, 47.68], [3.76, 8.76, 46.71], [2.59, 5.09, 46.72], [0.36, 3.79, 45.93], [1.52, 7.44, 45.94], [6.46, 6.11, 45.09], [5.3, 2.46, 45.09], [5.1, 8.42, 44.29], [3.94, 4.78, 44.29], [1.43, 3.45, 43.49], [2.58, 7.1, 43.49], [0.4, 5.77, 42.65], [6.35, 2.12, 42.65], [6.48, 8.09, 41.8], [5.33, 4.44, 41.8], [2.81, 3.11, 41.0], [3.97, 6.76, 41.0], [1.45, 5.43, 40.2], [0.29, 1.78, 40.2], [0.43, 7.75, 39.35], [6.37, 4.1, 39.35], [4.19, 2.77, 38.51], [5.35, 6.42, 38.51], [2.84, 5.09, 37.71], [3.99, 8.73, 37.71], [1.48, 7.41, 36.91], [0.32, 3.76, 36.91], [5.18, 2.42, 36.0], [6.39, 6.05, 36.05], [4.18, 4.79, 35.32], [5.34, 8.4, 35.31], [2.77, 7.05, 34.27], [1.48, 3.38, 34.56], [6.17, 2.13, 33.56], [0.23, 5.79, 33.5], [5.04, 4.43, 32.79], [6.21, 8.15, 32.92], [4.26, 6.81, 31.79], [2.83, 3.11, 32.45], [1.74, 5.17, 31.22], [2.29, 18.99, 50.61], [1.15, 21.35, 50.11], [-0.05, 17.76, 50.15], [5.21, 16.29, 49.12], [6.3, 20.0, 49.1], [4.0, 18.65, 48.46], [5.38, 0.45, 48.42], [2.69, 21.04, 47.7], [1.47, 17.32, 47.68], [1.45, 1.46, 46.71], [0.11, 19.68, 46.72], [4.98, 18.38, 45.93], [6.31, 0.14, 45.94], [3.98, 20.7, 45.09], [2.82, 17.05, 45.09], [2.79, 1.13, 44.29], [1.47, 19.37, 44.29], [6.05, 18.04, 43.49], [0.11, 21.69, 43.49], [5.03, 20.36, 42.65], [3.87, 16.71, 42.65], [4.17, 0.79, 41.8], [2.85, 19.03, 41.8], [0.33, 17.7, 41.0], [1.49, 21.34, 41.0], [6.08, 20.02, 40.2], [4.92, 16.37, 40.2], [5.22, 0.45, 39.35], [3.9, 18.69, 39.35], [1.72, 17.36, 38.51], [2.87, 21.01, 38.51], [0.36, 19.68, 37.71], [1.68, 1.44, 37.71], [6.26, 0.11, 36.91], [4.94, 18.35, 36.91], [2.78, 17.01, 36.03], [3.96, 20.69, 36.02], [1.71, 19.34, 35.25], [3.06, 1.04, 35.22], [0.37, 21.77, 34.32], [6.36, 17.99, 34.25], [3.9, 16.81, 33.61], [4.92, 20.36, 33.44], [2.65, 19.04, 32.9], [4.02, 0.88, 32.56], [1.77, 21.24, 31.92], [0.85, 17.61, 31.63], [6.54, 20.13, 31.12], [-0.03, 11.7, 50.61], [5.94, 14.05, 50.11], [4.74, 10.47, 50.15], [2.9, 8.99, 49.12], [3.99, 12.7, 49.1], [1.69, 11.36, 48.46], [2.9, 15.04, 48.42], [0.38, 13.75, 47.7], [6.26, 10.02, 47.68], [6.08, 16.05, 46.71], [4.9, 12.39, 46.72], [2.67, 11.09, 45.93], [3.83, 14.73, 45.94], [1.67, 13.4, 45.09], [0.51, 9.76, 45.09], [0.31, 15.72, 44.29], [6.26, 12.07, 44.29], [3.74, 10.74, 43.49], [4.9, 14.39, 43.49], [2.72, 13.06, 42.65], [1.56, 9.41, 42.65], [1.69, 15.38, 41.8], [0.54, 11.73, 41.8], [5.12, 10.4, 41.0], [6.28, 14.05, 41.0], [3.76, 12.72, 40.2], [2.61, 9.07, 40.2], [2.74, 15.04, 39.35], [1.58, 11.39, 39.35], [6.51, 10.06, 38.51], [0.56, 13.71, 38.51], [5.15, 12.38, 37.71], [6.3, 16.03, 37.71], [3.79, 14.7, 36.91], [2.63, 11.05, 36.91], [0.49, 9.71, 36.07], [1.64, 13.42, 36.07], [6.5, 12.08, 35.35], [0.68, 15.69, 35.11], [5.3, 14.5, 34.34], [3.95, 10.63, 34.34], [1.44, 9.4, 33.58], [2.7, 13.0, 33.69], [0.39, 11.75, 33.05], [1.93, 15.31, 32.52], [6.88, 13.94, 31.79], [5.62, 10.4, 31.99], [4.5, 12.71, 31.7]], "relaxed_positions_A": [[2.87, 5.19, 6.99], [3.14, 7.92, 7.89], [3.39, 6.34, 7.92], [5.06, 6.26, 8.16], [5.39, 8.81, 8.52], [1.75, 3.68, 8.47], [0.52, 9.97, 8.76], [6.81, 4.49, 9.13], [2.73, 5.9, 9.44], [6.01, 5.82, 9.42], [0.78, 1.71, 9.66], [0.36, 0.18, 9.81], [6.7, 7.19, 9.92], [5.79, 0.22, 10.04], [1.84, 8.24, 10.11], [5.51, 2.8, 10.44], [5.0, 5.37, 10.68], [4.09, 9.21, 10.7], [3.35, 5.26, 10.83], [3.05, 3.68, 10.76], [4.75, 10.55, 11.28], [0.93, 10.63, 11.27], [4.06, 0.87, 11.84], [2.96, 6.24, 12.01], [1.94, 1.97, 12.19], [5.39, 7.4, 12.32], [5.78, 10.07, 12.5], [6.55, 2.96, 12.54], [0.34, 10.01, 12.71], [0.72, 8.47, 12.78], [6.49, 5.61, 13.57], [6.87, 4.06, 13.64], [0.76, 0.15, 13.85], [1.43, 4.02, 13.86], [1.82, 6.66, 14.07], [5.35, 1.15, 14.17], [4.26, 7.72, 14.46], [3.2, 2.25, 14.58], [6.24, 3.5, 15.08], [2.45, 3.55, 15.1], [4.22, 10.34, 15.51], [3.87, 8.79, 15.57], [3.14, 4.88, 15.64], [2.21, 8.69, 15.76], [5.37, 5.86, 16.04], [1.86, 0.39, 16.04], [1.43, 3.02, 16.32], [0.5, 6.83, 16.43], [6.87, 2.93, 16.51], [6.52, 1.38, 16.57], [1.19, 8.16, 16.98], [4.51, 8.21, 17.0], [0.44, 9.46, 17.5], [6.48, 4.0, 17.62], [5.39, 10.57, 17.91], [1.82, 5.06, 18.01], [2.21, 7.7, 18.22], [2.97, 0.62, 18.23], [3.87, 7.65, 18.44], [4.25, 6.1, 18.51], [2.92, 3.27, 19.27], [3.31, 1.72, 19.34], [4.21, 8.75, 19.54], [4.96, 1.67, 19.56], [5.35, 4.31, 19.76], [1.7, 9.75, 19.86], [0.69, 5.37, 20.15], [6.65, 10.85, 20.27], [2.67, 1.16, 20.77], [5.98, 1.21, 20.8], [0.65, 8.0, 21.21], [0.3, 6.44, 21.27], [6.67, 2.54, 21.34], [5.75, 6.35, 21.46], [1.8, 3.51, 21.74], [5.31, 8.99, 21.74], [4.96, 0.68, 22.01], [4.03, 4.49, 22.13], [3.3, 0.58, 22.21], [2.87, 9.97, 22.27], [4.73, 5.82, 22.67], [0.94, 5.87, 22.7], [3.97, 7.12, 23.2], [2.92, 1.66, 23.32], [1.82, 8.22, 23.61], [5.35, 2.71, 23.71], [5.74, 5.35, 23.91], [6.42, 9.22, 23.93], [0.3, 5.31, 24.13], [0.68, 3.76, 24.21], [6.41, 0.9, 25.05], [6.74, 10.32, 25.03], [0.63, 6.4, 25.25], [1.3, 10.23, 25.25], [1.8, 1.99, 25.47], [5.24, 7.4, 25.56], [4.26, 3.06, 25.84], [3.09, 8.48, 25.98], [6.09, 9.71, 26.43], [2.31, 9.78, 26.49], [4.22, 5.62, 27.05], [3.88, 4.04, 27.04], [3.07, 0.23, 27.11], [2.21, 4.03, 27.12], [5.39, 1.14, 27.54], [1.75, 6.65, 27.32], [1.32, 9.22, 27.71], [0.45, 2.33, 27.99], [6.74, 9.22, 27.89], [6.4, 7.66, 27.99], [1.29, 3.61, 28.45], [4.47, 3.35, 28.42], [0.68, 5.02, 28.95], [6.42, 10.39, 28.89], [5.51, 5.78, 29.21], [1.78, 0.57, 29.32], [2.34, 3.12, 29.6], [3.97, 2.93, 30.08], [4.2, 1.33, 30.25], [5.13, 3.89, 30.7], [2.78, 16.13, 6.99], [3.06, 18.86, 7.89], [3.31, 17.28, 7.92], [4.98, 17.2, 8.16], [5.31, 19.75, 8.52], [1.67, 14.62, 8.47], [0.43, 20.91, 8.76], [6.73, 15.43, 9.13], [2.64, 16.84, 9.44], [5.93, 16.77, 9.42], [0.7, 12.65, 9.66], [0.28, 11.12, 9.81], [6.62, 18.13, 9.92], [5.7, 11.16, 10.04], [1.76, 19.19, 10.11], [5.43, 13.74, 10.44], [4.92, 16.31, 10.68], [4.01, 20.16, 10.7], [3.27, 16.2, 10.83], [2.97, 14.62, 10.76], [4.67, 21.49, 11.28], [0.85, 21.57, 11.27], [3.98, 11.82, 11.84], [2.88, 17.18, 12.01], [1.86, 12.92, 12.19], [5.31, 18.34, 12.32], [5.7, 21.01, 12.5], [6.47, 13.9, 12.54], [0.26, 20.95, 12.71], [0.64, 19.41, 12.78], [6.41, 16.55, 13.57], [6.79, 15.01, 13.64], [0.67, 11.09, 13.85], [1.35, 14.96, 13.86], [1.74, 17.6, 14.07], [5.27, 12.09, 14.17], [4.17, 18.66, 14.46], [3.12, 13.19, 14.58], [6.15, 14.44, 15.08], [2.36, 14.49, 15.1], [4.13, 21.28, 15.51], [3.79, 19.73, 15.57], [3.06, 15.82, 15.64], [2.13, 19.63, 15.76], [5.29, 16.8, 16.04], [1.78, 11.33, 16.04], [1.34, 13.97, 16.32], [0.42, 17.78, 16.43], [6.79, 13.87, 16.51], [6.44, 12.32, 16.57], [1.11, 19.11, 16.98], [4.42, 19.16, 17.0], [0.35, 20.41, 17.5], [6.4, 14.94, 17.62], [5.31, 21.51, 17.91], [1.74, 16.0, 18.01], [2.13, 18.64, 18.22], [2.88, 11.57, 18.23], [3.79, 18.59, 18.44], [4.17, 17.05, 18.51], [2.84, 14.21, 19.27], [3.22, 12.66, 19.34], [4.12, 19.69, 19.54], [4.88, 12.62, 19.56], [5.27, 15.26, 19.76], [1.62, 20.69, 19.86], [0.61, 16.31, 20.15], [6.57, 21.79, 20.27], [2.58, 12.1, 20.77], [5.9, 12.15, 20.8], [0.57, 18.94, 21.21], [0.22, 17.39, 21.27], [6.59, 13.48, 21.34], [5.67, 17.29, 21.46], [1.72, 14.46, 21.74], [5.23, 19.93, 21.74], [4.88, 11.62, 22.01], [3.95, 15.43, 22.13], [3.22, 11.53, 22.21], [2.79, 20.92, 22.27], [4.65, 16.76, 22.67], [0.86, 16.81, 22.7], [3.89, 18.06, 23.2], [2.83, 12.6, 23.32], [1.74, 19.17, 23.61], [5.27, 13.66, 23.71], [5.66, 16.3, 23.91], [6.34, 20.16, 23.93], [0.22, 16.25, 24.13], [0.6, 14.7, 24.21], [6.37, 11.86, 24.92], [6.66, 21.24, 25.08], [0.54, 17.38, 25.22], [1.22, 21.25, 25.29], [1.68, 12.88, 25.4], [5.13, 18.34, 25.59], [4.21, 14.0, 25.96], [3.04, 19.53, 25.93], [6.07, 20.62, 26.52], [2.25, 20.77, 26.51], [3.8, 16.72, 26.65], [3.66, 15.17, 26.9], [2.95, 11.13, 27.03], [1.99, 14.93, 26.93], [5.13, 12.12, 27.53], [1.51, 17.56, 27.38], [1.28, 20.16, 27.73], [0.29, 13.05, 27.59], [6.71, 20.13, 27.99], [6.3, 18.62, 28.27], [0.83, 14.49, 28.03], [4.13, 14.9, 28.49], [-0.1, 15.75, 28.21], [6.44, 21.29, 29.06], [5.73, 16.33, 30.08], [1.46, 11.53, 29.2], [1.69, 14.21, 29.39], [3.29, 14.12, 29.67], [3.68, 12.57, 29.62], [3.56, 14.9, 31.05], [4.78, 4.38, 50.56], [3.65, 6.74, 50.06], [2.45, 3.15, 50.1], [0.61, 1.68, 49.08], [1.7, 5.38, 49.05], [6.5, 4.04, 48.41], [0.61, 7.72, 48.37], [5.19, 6.43, 47.65], [3.97, 2.71, 47.64], [3.78, 8.74, 46.67], [2.61, 5.07, 46.67], [0.38, 3.77, 45.89], [1.54, 7.42, 45.9], [6.48, 6.09, 45.04], [5.32, 2.44, 45.04], [5.12, 8.4, 44.24], [3.96, 4.76, 44.24], [1.45, 3.43, 43.45], [2.6, 7.07, 43.45], [0.42, 5.74, 42.6], [6.37, 2.1, 42.6], [6.5, 8.06, 41.75], [5.35, 4.42, 41.75], [2.83, 3.09, 40.95], [3.99, 6.73, 40.95], [1.47, 5.41, 40.15], [0.32, 1.76, 40.15], [0.45, 7.72, 39.31], [6.39, 4.08, 39.31], [4.21, 2.75, 38.46], [5.37, 6.4, 38.46], [2.86, 5.06, 37.66], [4.01, 8.71, 37.66], [1.5, 7.38, 36.86], [0.34, 3.74, 36.86], [5.21, 2.4, 35.96], [6.41, 6.03, 36.03], [4.22, 4.76, 35.25], [5.36, 8.37, 35.28], [2.82, 7.03, 34.26], [1.55, 3.35, 34.5], [6.21, 2.11, 33.5], [0.26, 5.79, 33.47], [5.12, 4.42, 32.74], [6.22, 8.13, 32.9], [4.27, 6.79, 31.75], [2.9, 3.1, 32.32], [1.72, 5.18, 31.18], [2.31, 18.97, 50.56], [1.17, 21.33, 50.06], [-0.03, 17.74, 50.1], [5.24, 16.27, 49.08], [6.32, 19.97, 49.05], [4.02, 18.63, 48.41], [5.4, 0.43, 48.37], [2.71, 21.02, 47.65], [1.49, 17.3, 47.64], [1.47, 1.44, 46.67], [0.13, 19.66, 46.67], [5.0, 18.36, 45.89], [6.33, 0.12, 45.9], [4.0, 20.68, 45.04], [2.85, 17.03, 45.04], [2.81, 1.11, 44.24], [1.49, 19.34, 44.24], [6.07, 18.02, 43.45], [0.13, 21.66, 43.45], [5.05, 20.33, 42.6], [3.89, 16.69, 42.6], [4.19, 0.77, 41.75], [2.87, 19.01, 41.75], [0.36, 17.68, 40.95], [1.51, 21.32, 40.95], [6.1, 20.0, 40.15], [4.94, 16.35, 40.15], [5.24, 0.43, 39.31], [3.92, 18.67, 39.31], [1.74, 17.34, 38.46], [2.89, 20.99, 38.46], [0.38, 19.65, 37.66], [1.7, 1.42, 37.66], [6.29, 0.09, 36.86], [4.97, 18.33, 36.86], [2.81, 16.99, 36.0], [3.98, 20.67, 36.0], [1.75, 19.32, 35.2], [3.1, 1.02, 35.14], [0.41, 21.75, 34.28], [6.41, 17.98, 34.26], [3.94, 16.79, 33.56], [4.96, 20.34, 33.37], [2.71, 19.02, 32.87], [4.07, 0.83, 32.48], [1.82, 21.21, 31.88], [0.97, 17.58, 31.52], [6.58, 20.08, 31.06], [-0.01, 11.68, 50.56], [5.96, 14.03, 50.06], [4.76, 10.44, 50.1], [2.92, 8.97, 49.08], [4.01, 12.68, 49.05], [1.71, 11.34, 48.41], [2.92, 15.02, 48.37], [0.4, 13.72, 47.65], [6.28, 10.0, 47.64], [6.1, 16.03, 46.67], [4.92, 12.37, 46.67], [2.69, 11.06, 45.89], [3.85, 14.71, 45.9], [1.69, 13.38, 45.04], [0.53, 9.73, 45.04], [0.33, 15.7, 44.24], [6.28, 12.05, 44.24], [3.76, 10.72, 43.45], [4.92, 14.37, 43.45], [2.74, 13.04, 42.6], [1.58, 9.39, 42.6], [1.71, 15.36, 41.75], [0.56, 11.71, 41.75], [5.14, 10.38, 40.95], [6.3, 14.03, 40.95], [3.78, 12.7, 40.15], [2.63, 9.05, 40.15], [2.76, 15.02, 39.31], [1.61, 11.37, 39.31], [6.53, 10.04, 38.46], [0.58, 13.69, 38.46], [5.17, 12.36, 37.66], [6.33, 16.01, 37.66], [3.81, 14.68, 36.86], [2.65, 11.03, 36.86], [0.51, 9.68, 36.06], [1.66, 13.39, 36.03], [6.53, 12.06, 35.31], [0.74, 15.67, 35.04], [5.34, 14.47, 34.33], [3.98, 10.61, 34.33], [1.45, 9.37, 33.57], [2.71, 12.96, 33.63], [0.4, 11.71, 33.02], [1.98, 15.29, 32.5], [6.9, 13.92, 31.76], [5.61, 10.37, 31.96], [4.53, 12.68, 31.66]], "largest_force_eV_per_A": 0.072}, "notes_on_the_results": {"warnings": ["SrSiO₃'s bare levels, and so the dipole, are those of its partly filled plane, and may be far from a real surface's. So may the line-up, where the crystals hardly bond.", "NaLuS₂'s bare levels, and so the dipole, are those of its partly filled plane, and may be far from a real surface's. So may the line-up, where the crystals hardly bond."]}, "run_times": ["structure search with the learned potential PET-MAD and D3 (384 atoms): 1,937 s on 16 vCPUs (AMD EPYC).", "r²SCAN+rVV10 potentials and edges of a bulk crystal in our DFT code (30 atoms): 16 s on 16 vCPUs (AMD EPYC).", "HSE06 band edges of a bulk crystal in our DFT code (30 atoms): 9 s on 60 vCPUs (AMD EPYC).", "r²SCAN+rVV10 potentials and edges of a bulk crystal in our DFT code (4 atoms): 4 s on 16 vCPUs (AMD EPYC).", "HSE06 band edges of a bulk crystal in our DFT code (4 atoms): 17 s on 16 vCPUs (AMD EPYC).", "r²SCAN+rVV10 relaxation of a slab in our DFT code, 2 runs (384 atoms): 3,828 to 5,920 s each on 60 vCPUs (Intel Xeon).", "r²SCAN+rVV10 single point of a slab in our DFT code (384 atoms): 4,327 s on 60 vCPUs (Intel Xeon).", "r²SCAN+rVV10 relaxation of a slab in our DFT code (240 atoms): 577 s on 16 vCPUs (Intel Xeon).", "r²SCAN+rVV10 single point of a slab in our DFT code (240 atoms): 516 s on 16 vCPUs (AMD EPYC).", "r²SCAN+rVV10 relaxation of a slab in our DFT code (144 atoms): 1,376 s on 16 vCPUs (Intel Xeon).", "r²SCAN+rVV10 single point of a slab in our DFT code (144 atoms): 1,081 s on 16 vCPUs (Intel Xeon)."]}